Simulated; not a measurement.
{"property": "how strain changes a point defect's energies", "host": "silicon", "formula": "Si", "defect": "N on a site of Si paired with S on a site of Si", "symbol": "N_Si–S_Si", "method": "Plane-wave PAW DFT, in a supercell of 256 sites with one k-point away from Γ, Gaussian smearing of 0.01 eV and no symmetry, at 0 K and without vibrations, dispersion or spin–orbit coupling. Each charge starts from its own lowest site, structure and spin, which a search of many sites, rebonded shapes and random moves had found in r²SCAN and HSE06, without strain and with an older build. HSE06 relaxed the atoms to 0.005 eV/Å without strain, and to 0.01 at each strain of the series. DD-r²SCAN and r²SCAN each moved the atoms again, without strain. Each method has its own lattice and elastic constants, and its cutoff's middle is 510 eV in HSE06, 570 eV in DD-r²SCAN and 570 eV in r²SCAN. DD-r²SCAN is a dielectric-dependent global hybrid on r²SCAN, whose 8.5% of exact exchange is the inverse of r²SCAN's optical permittivity. G₀W₀ gives only the slope of the host's gap, on r²SCAN's orbitals and lattice and among 6×6×6 k-points, and warned that its gap or screening isn't converged. Each relaxed cell was searched for lower electronic states, with an open shell's net spin held. A strained one starts from the unstrained structure and magnetic order, so another form may come lower under strain. Dipoles come from the stress less the perfect supercell's, averaged over the defect's own symmetry. Charged formation energies have Kumagai and Oba's correction, with r²SCAN's static permittivity and its slope in the strain. Their dipoles take the band edge's own slope, in place of the program's estimated offset.", "known_error": "Against measurements, and as a share of their mean size, HSE06 missed the volumes of 12 dopants in Si, Ge, GaAs and diamond by 20% on average, the pressure shifts of 16 levels in Si, Ge, GaAs and InP by 19%, and the traceless dipoles of 6 defects in Si and diamond by 26%, with every clear sign right. Most of those levels' shifts are largely the band's own. No other host was checked, and so no oxide or nitride.", "definitions": "Strain and stress are positive in tension. The conventional cell's a lies along x and its b in the plane of x and y, and tensors are listed as xx, yy, zz, yz, xz and xy. The elastic dipole is minus the formation energy's slope in the strain, with the atoms' chemical potentials fixed. The relaxation volume is that energy's slope in the pressure, where 1 Å³ is 6.24 meV/GPa. It's the crystal's change of volume at a fixed number of sites. An atom's listed neighbours are only its nearest, and may leave out bonds that are over about a tenth longer. A charged defect's values depend on where its electrons go, and have the Fermi level tied to the valence band's top unless they name the conduction band. Where a strain splits either edge, dipoles and slopes take its mean, while the series takes the highest valence state and the lowest conduction one. Under biaxial strain the crystal is a film on the named plane with a free face, and under uniaxial stress a bar along the named direction with free sides, both by linear elasticity. Slopes are for the printed orientation under each equivalent plane or direction. The series takes at each sign the one that lowers the energy most, as if the defect could turn. Each charge is oriented and turned by itself, so the difference of two charges' printed slopes needn't be a level's.", "notes": [], "host_crystal": {"space_group": "Fd-3m", "a_b_c_Å": {"HSE06": [5.439, 5.439, 5.439], "DD-r²SCAN": [5.438, 5.438, 5.438], "r²SCAN": [5.444, 5.444, 5.444]}, "volume_per_atom_Å3": {"HSE06": 20.11, "DD-r²SCAN": 20.1, "r²SCAN": 20.17}, "bulk_modulus_GPa": {"HSE06": 98, "DD-r²SCAN": 99, "r²SCAN": 97}, "elastic_constants_in_HSE06_GPa": {"C11": 169, "C12": 63, "C44": 81}, "band_gap_eV": {"HSE06": 1.14, "DD-r²SCAN": 1.13, "r²SCAN": 0.77}, "gap_under_pressure_meV_per_GPa": {"HSE06": -17.8, "DD-r²SCAN": -17.0, "r²SCAN": -17.7, "G₀W₀": -15.4}, "dipole_to_add_per_unit_charge_for_the_conduction_band_in_HSE06_eV": [-1.7, -1.7, -1.7, 0.0, 0.0, 0.0]}, "states": [{"charge": 1, "net_spin_μB": 0, "structure_in_HSE06": {"point_group_within_0.04_Å": "3m", "in_words": "One S has 3 Si at 2.30 Å, and lies 0.24 Å from a site of Si, which in the perfect crystal has 4 neighbours at a mean 2.35 Å. One N has 3 Si at 1.83 Å, and lies 0.64 Å from a site of Si, which in the perfect crystal has 4 neighbours at a mean 2.35 Å. The host's other largest moves are Si by 0.41 Å, Si by 0.41 Å and Si by 0.41 Å.", "nearest_atoms_Å": ["S 0.93 0.93 0.93", "N -0.93 -0.93 -0.93", "Si 0.42 -1.80 -1.80", "Si -1.80 0.42 -1.80", "Si -1.80 -1.80 0.42", "Si 2.21 2.21 -0.48", "Si -0.48 2.21 2.21", "Si 2.21 -0.48 2.21"]}, "Bader_charges_and_volumes_in_HSE06": "S -1.34 e and 27.8 Å³; N -2.29 e and 18.3 Å³", "elastic_dipole_eV": {"HSE06": [-12.8, -12.8, -12.8, 8.6, 8.6, 8.6], "DD-r²SCAN": [-12.9, -12.9, -12.9, 8.6, 8.6, 8.6], "r²SCAN": [-12.5, -12.5, -12.5, 8.4, 8.4, 8.4]}, "relaxation_volume_Å3": {"HSE06": -21.0, "DD-r²SCAN": -20.8, "r²SCAN": -20.7}, "relaxation_volume_with_the_Fermi_level_at_the_conduction_band_Å3": {"HSE06": -23.8, "DD-r²SCAN": -23.5, "r²SCAN": -23.5}, "slopes_of_the_formation_energy": {"meV_per_%_of_biaxial_strain": {"(0 0 1), (0 1 0), (1 0 0)": {"HSE06": 161, "DD-r²SCAN": 163, "r²SCAN": 158}}, "meV_per_%_of_strain_under_uniaxial_stress": {"[1 1 0], [0 1 1], [1 0 1]": {"HSE06": -16, "DD-r²SCAN": -15, "r²SCAN": -15}, "[1 -1 0], [1 0 -1], [0 1 -1]": {"HSE06": 167, "DD-r²SCAN": 167, "r²SCAN": 163}}}}, {"charge": 0, "net_spin_μB": 1, "structure_in_HSE06": {"point_group_within_0.04_Å": "3m", "in_words": "One N has 3 Si at 1.83 Å, and lies 0.63 Å from a site of Si, which in the perfect crystal has 4 neighbours at a mean 2.35 Å. One S has 3 Si at 2.31 Å, and lies 0.26 Å from a site of Si, which in the perfect crystal has 4 neighbours at a mean 2.35 Å. The host's other largest moves are Si by 0.41 Å, Si by 0.41 Å and Si by 0.41 Å.", "nearest_atoms_Å": ["N -0.94 -0.94 0.94", "S 0.94 0.94 -0.94", "Si -1.80 -1.80 -0.42", "Si 0.42 -1.80 1.80", "Si -1.80 0.42 1.80", "Si 2.21 -0.52 -2.21", "Si -0.52 2.21 -2.21", "Si 2.21 2.21 0.52"]}, "Bader_charges_and_volumes_in_HSE06": "N -2.29 e and 18.3 Å³; S -1.31 e and 27.7 Å³", "elastic_dipole_eV": {"HSE06": [-13.8, -13.8, -13.8, -6.8, -6.8, 6.8], "DD-r²SCAN": [-13.7, -13.7, -13.7, -6.8, -6.8, 6.8], "r²SCAN": [-13.4, -13.4, -13.4, -6.6, -6.6, 6.6]}, "relaxation_volume_Å3": {"HSE06": -22.6, "DD-r²SCAN": -22.3, "r²SCAN": -22.2}, "slopes_of_the_formation_energy": {"meV_per_%_of_biaxial_strain": {"(0 0 1), (0 1 0), (1 0 0)": {"HSE06": 174, "DD-r²SCAN": 174, "r²SCAN": 170}}, "meV_per_%_of_strain_under_uniaxial_stress": {"[1 1 0], [1 0 -1], [0 1 -1]": {"HSE06": 9, "DD-r²SCAN": 9, "r²SCAN": 9}, "[1 -1 0], [0 1 1], [1 0 1]": {"HSE06": 154, "DD-r²SCAN": 153, "r²SCAN": 150}}}}], "levels": [{"transition": "(+1/0)", "above_the_valence_band_eV": {"HSE06": 1.06, "DD-r²SCAN": 0.97, "r²SCAN": 0.71}, "growth_of_its_distance_from_the_valence_band_meV_per_GPa": {"HSE06": -10, "DD-r²SCAN": -9, "r²SCAN": -10}, "growth_of_its_distance_from_the_conduction_band_meV_per_GPa": {"HSE06": -8, "DD-r²SCAN": -8, "r²SCAN": -8}}], "agreement_of_the_methods": "Each of the defect's volumes and slopes has 3 methods. Of the 11 that aren't close to zero, they agree on every sign, and their range is a median 2% of the largest size. They agree on the order of the charges' volumes.", "series_in_HSE06": {"hydrostatic_pressure": {"volume_change_%": [-1.5, 0.0, 1.5], "pressure_GPa": [1.52, 0.0, -1.42], "band_gap_eV": [1.109, 1.136, 1.162], "charge_+1": {"change_in_formation_energy_meV": [-197, 0, 187], "the_same_at_the_conduction_band_meV": [-224, 0, 213], "mean_distance_from_S_to_its_3_nearest_Si_Å": [2.288, 2.298, 2.308], "mean_distance_from_N_to_its_3_nearest_Si_Å": [1.819, 1.827, 1.834]}, "charge_0": {"change_in_formation_energy_meV": [-214, 0, 201], "mean_distance_from_N_to_its_3_nearest_Si_Å": [1.819, 1.826, 1.834], "mean_distance_from_S_to_its_3_nearest_Si_Å": [2.299, 2.312, 2.324]}, "(+1/0)_above_the_valence_band_eV": [1.046, 1.063, 1.077]}, "biaxial_strain_on_(0 0 1)_unless_another_is_named": {"strain_%": [-2.0, -1.0, 0.0, 1.0, 2.0], "stress_GPa": [-3.92, -1.9, 0.0, 1.8, 3.49], "volume_change_per_unit_strain": 1.26, "band_gap_eV": [0.89, 1.015, 1.136, 0.965, 0.8], "rise_of_the_valence_top_beyond_its_mean_slope_meV": [97, 46, 0, 86, 169], "what_spin–orbit_coupling_would_add_to_that_rise_meV": [0, 0, 0, -14, -15], "charge_+1": {"change_in_formation_energy_meV": [-264, -124, 0, 238, 456], "the_same_at_the_conduction_band_meV": [-510, -246, 0, 67, 120], "mean_distance_from_S_to_its_3_nearest_Si_Å": [2.281, 2.289, 2.298, 2.307, 2.317], "mean_distance_from_N_to_its_3_nearest_Si_Å": [1.814, 1.821, 1.827, 1.832, 1.839]}, "charge_0": {"change_in_formation_energy_meV": [-432, -198, 0, 146, 247], "mean_distance_from_N_to_its_3_nearest_Si_Å": [1.814, 1.82, 1.826, 1.833, 1.838], "mean_distance_from_S_to_its_3_nearest_Si_Å": [2.29, 2.301, 2.312, 2.321, 2.327]}, "(+1/0)_above_the_valence_band_eV": [0.894, 0.99, 1.063, 0.972, 0.854], "notes": ["At -2%, +1% and +2%, (+1/0) lies in the conduction band, so the charge 0 isn't stable in the gap there, though the supercell holds it."]}, "uniaxial_stress_along_[1 1 0]_unless_another_is_named": {"strain_%": [-1.0, 0.0, 1.0], "stress_GPa": [-1.76, 0.0, 1.7], "volume_change_per_unit_strain": 0.59, "band_gap_eV": [1.027, 1.136, 1.048], "rise_of_the_valence_top_beyond_its_mean_slope_meV": [74, 0, 40], "what_spin–orbit_coupling_would_add_to_that_rise_meV": [-13, 0, -5], "charge_+1": {"direction": ["[1 -1 0]", null, "[1 1 0]"], "change_in_formation_energy_meV": [-96, 0, 19], "the_same_at_the_conduction_band_meV": [-205, 0, -69], "mean_distance_from_S_to_its_3_nearest_Si_Å": [2.292, 2.298, 2.3], "mean_distance_from_N_to_its_3_nearest_Si_Å": [1.822, 1.827, 1.828]}, "charge_0": {"direction": ["[1 -1 0]", null, "[1 1 0]"], "change_in_formation_energy_meV": [-169, 0, 3], "mean_distance_from_N_to_its_3_nearest_Si_Å": [1.822, 1.826, 1.828], "mean_distance_from_S_to_its_3_nearest_Si_Å": [2.304, 2.312, 2.314]}, "(+1/0)_above_the_valence_band_eV": [0.989, 1.063, 1.047]}}, "run_times": ["HSE06 relaxation and search for lower states of the perfect supercell, in the DFT code (256 atoms): 48 s on one H200.", "HSE06 relaxation and search for lower states, in the DFT code, 2 runs (256 atoms): 54 to 66 s each on one H100.", "HSE06 relaxations and searches for lower states under strain of the perfect supercell, in the DFT code, 4 runs (256 atoms): 83 to 147 s each on one H200.", "HSE06 relaxations and searches for lower states under strain, in the DFT code, 2 runs (256 atoms): 388 to 420 s each on one H100.", "DD-r²SCAN relaxation and search for lower states of the perfect supercell, in the DFT code (256 atoms): 62 s on one H200.", "DD-r²SCAN relaxation and search for lower states, in the DFT code, 2 runs (256 atoms): 75 to 89 s each on one H100.", "r²SCAN relaxation and search for lower states of the perfect supercell, in the DFT code (256 atoms): 229 s on 16 vCPUs (AMD EPYC).", "r²SCAN relaxation and search for lower states, in the DFT code, 2 runs (256 atoms): 612 to 838 s each on 16 vCPUs (AMD EPYC 9755, Intel Xeon)."]}